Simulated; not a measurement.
{"material": "P6₃/mmc MoSe₂(0001) on I4₁/amd Mg₂NF(001)", "family": "junctions of semiconductors and insulators", "design": {"substrate": "Mg2NF", "film": "MoSe2", "fit": 1}, "method": "One abrupt interface between two stoichiometric slabs in vacuum, at 0 K, with the film strained to the substrate. Indices are on the axes of each space group's standard setting. Each crystal was relaxed beforehand in r²SCAN+rVV10 in VASP. The learned potential PET-MAD ranked its faces and endings, and with D3 chose the arrangement, and but for magnetic metals and some other magnets set the film's thinning and inner displacements and each slab's far face, which DFT holds as they are. r²SCAN+rVV10 in our DFT code (PAW, 480 eV, dipole correction) relaxed up to 6 Å on each side of the interface, and the same atoms of each slab alone, for up to three pairs of endings. The values are those of the pair with the highest work of separation less the cost of its two cuts, which is the potential's less what the bare slabs gain in DFT. Band edges are those of the unstrained bulk crystals in HSE06, plus any spin–orbit shift from r²SCAN in VASP, lined up by the atoms' potentials in each slab's middle, and followed to the interface along any field there.", "check_against_measurements": {"summary": "The valence offsets were compared with published measurements on 103 pairs, whatever face was measured, and the conduction offsets on 40, many of them derived from measured gaps. They were 0.91 and 0.93 eV off (root mean square). Half of the valence offsets were within 0.38 eV, but 19 missed by over 1 eV, and the worst by 3.9 eV. Sorted afterwards, those with a face that is said to be made neutral by a partly filled plane, or with a warning of a field, did no better than predicting no change, and those with a gap of over 6 eV were about 1.2 eV off. The work and the dipole are unchecked. About a fifth of the library was added after this comparison: most of its magnets, ordered alloys and semimetals, every crystal of over 24 atoms, and those with Pr, Nd or a noble gas.", "properties": {"valence offset": {"bar": "missed, with a mean error in a change of 0.92 eV, against a bar of 0.35 and 1.76 for predicting no change", "least_change_taken_as_resolved": "0.95 eV"}, "conduction offset": {"bar": "missed, with a mean error in a change of 0.70 eV, against a bar of 0.35 and 1.42 for predicting no change", "least_change_taken_as_resolved": "0.95 eV"}}}, "known_limit": "Our DFT code often warns that a k-mesh, which is shifted off Γ, lacks the crystal's symmetry. For 107 bulk crystals with that warning, the HSE06 gaps were within 0.1 eV of VASP's. Its effect on the slabs is untested.", "warnings": ["Nothing tests how far the two crystals would react in time, or whether this interface could be grown. Other faces, endings or oxygen contents can give very different values."], "substrate": {"formula": "Mg2NF", "space_group": "I4_1/amd", "lattice_lengths_A": [4.156, 4.156, 9.986], "face": "(001)", "cells_in_the_ending": 1, "outer_planes_before_relaxing": "Mg, NF at 0.4 Å, Mg at 0.7 Å, Mg at 2.5 Å", "on_the_relaxed_bare_face": "each element's outermost atom lies at a depth of 0.0 Å for Mg, 0.1 Å for F and 0.3 Å for N", "hse06_gap_eV": 3.67, "r2scan_rvv10_gap_without_spin_orbit_coupling_eV": 2.93, "spin_orbit_coupling_included": false, "bare_ionisation_energy_eV": 4.92, "bare_electron_affinity_eV": 1.25}, "film": {"formula": "MoSe2", "space_group": "P6_3/mmc", "lattice_lengths_A": [3.31, 3.31, 13.126], "face": "(0001)", "cells_in_the_ending": 1, "outer_planes_before_relaxing": "Se, Mo at 1.7 Å", "on_the_relaxed_bare_face": "each element's outermost atom lies at a depth of 0.0 Å for Se and 1.6 Å for Mo", "note": "The lattice lengths are the unstrained crystal's, and the bare levels the strained film's.", "hse06_gap_eV": 1.4, "r2scan_rvv10_gap_without_spin_orbit_coupling_eV": 1.0, "spin_orbit_coupling_included": true, "bare_ionisation_energy_eV": 5.42, "bare_electron_affinity_eV": 4.02}, "fit": "9 cells of MoSe₂(0001) on 5 of Mg₂NF(001), with [1-100] along [110], in 86.4 Å² and 268 atoms; the film is strained by +2.5% and −1.4% in the plane and +0.1% along its normal", "values": {"valence_offset_eV": -0.1, "conduction_offset_eV": -2.37, "work_of_separation_J_per_m2": 0.49, "shortest_distance_across_A": 2.83, "interface_dipole_eV": 0.4, "alignment": "between types I and II, as the two valence edges are nearly level"}, "standard_errors": {}, "definitions": {"valence_offset_eV": "The film's valence edge less the substrate's.", "conduction_offset_eV": "The film's conduction edge less the substrate's.", "work_of_separation_J_per_m2": "The energy to part the interface into two relaxed slabs, with the film still strained.", "shortest_distance_across_A": "The shortest distance between an atom of the substrate and one of the film.", "interface_dipole_eV": "How far joining raises the film's levels against the substrate's, from where a common vacuum level puts them."}, "search": ["the learned potential PET-MAD, with D3's dispersion, relaxed 32 placings, and has a work of separation of 0.60 J/m² for this one", "Mg₂NF ends, before relaxing and in one cell of its face, in Mg, NF at 0.4 Å, Mg at 0.7 Å, Mg at 2.5 Å", "MoSe₂ ends, before relaxing and in one cell of its face, in Se, Mo at 1.7 Å"], "other_endings": [], "bonding": "shortest distance across 2.83 Å (Se–Mg, the film's atom first); contacts within 1.17 times their covalent radii and 0.7 Å of both atoms' shortest: Se–Mg 4.6 per nm² at 2.83–2.97 Å", "structure": {"cell_A": [[4.156, 4.156, 0.0], [-12.468, 8.312, 0.0], [0.0, 0.0, 57.6]], "symbols": "Mg N F Mg Mg N F Mg Mg N F Mg Mg N F Mg Mg N F Mg Mg N F Mg Mg N F Mg Mg N F Mg Mg N F Mg Mg N F Mg Mg N F Mg Mg N F Mg Mg N F Mg Mg N F Mg Mg N F Mg Mg N F Mg Mg N F Mg Mg N F Mg Mg N F Mg Mg N F Mg Mg N F Mg Mg N F Mg Mg N F Mg Mg N F Mg Mg N F Mg Mg N F Mg Mg N F Mg Mg N F Mg Mg N F Mg Mg N F Mg Mg N F Mg Mg N F Mg Mg N F Mg Mg N F Mg Mg N F Mg Mg N F Mg Mg N F Mg Mg N F Mg Mg N F Mg Mg N F Mg Se Mo Se Se Mo Se Se Mo Se Se Mo Se Se Mo Se Se Mo Se Se Mo Se Se Mo Se Se Mo Se Se Mo Se Se Mo Se Se Mo Se Se Mo Se Se Mo Se Se Mo Se Se Mo Se Se Mo Se Se Mo Se Se Mo Se Se Mo Se Se Mo Se Se Mo Se Se Mo Se Se Mo Se Se Mo Se Se Mo Se Se Mo Se Se Mo Se Se Mo Se Se Mo Se Se Mo Se Se Mo Se Se Mo Se Se Mo Se Se Mo Se Se Mo Se", "substrate_atoms": 160, "positions_from_the_learned_potential_A": [[-6.24, 10.39, 6.85], [-10.39, 8.31, 7.18], [-8.31, 6.23, 6.92], [-8.32, 8.31, 7.44], [-10.39, 8.31, 9.28], [-8.31, 8.31, 9.66], [-6.24, 10.39, 9.71], [-8.31, 10.39, 10.05], [-8.31, 8.31, 11.79], [-8.31, 6.23, 12.16], [-10.39, 8.31, 12.16], [-6.23, 10.39, 12.53], [-8.31, 6.23, 14.28], [-6.23, 10.39, 14.65], [-8.31, 8.31, 14.65], [-6.23, 8.31, 15.02], [-6.23, 10.39, 16.78], [-10.39, 8.31, 17.15], [-8.31, 6.23, 17.15], [-8.31, 8.31, 17.52], [-10.39, 8.31, 19.28], [-8.31, 8.31, 19.65], [-6.23, 10.39, 19.65], [-8.31, 10.39, 20.02], [-8.31, 8.31, 21.78], [-8.31, 6.23, 22.12], [-10.39, 8.32, 22.06], [-6.23, 10.39, 22.5], [-8.31, 6.23, 24.31], [-6.23, 10.39, 24.58], [-8.3, 8.31, 24.67], [-6.24, 8.31, 24.97], [-2.08, 6.23, 6.85], [-2.08, 8.31, 7.18], [-0.0, 6.23, 6.92], [-4.16, 4.15, 7.44], [-2.08, 8.31, 9.28], [-4.16, 4.16, 9.66], [-2.08, 6.23, 9.71], [-4.16, 6.23, 10.05], [-4.16, 4.16, 11.79], [-0.0, 6.23, 12.16], [-2.08, 8.31, 12.16], [-2.08, 6.23, 12.53], [-0.0, 6.23, 14.28], [-2.08, 6.23, 14.65], [-4.16, 4.16, 14.65], [-2.08, 4.16, 15.02], [-2.08, 6.23, 16.78], [-2.08, 8.31, 17.15], [-0.0, 6.23, 17.15], [-4.16, 4.16, 17.52], [-2.08, 8.31, 19.28], [-4.16, 4.16, 19.65], [-2.08, 6.23, 19.65], [-4.16, 6.23, 20.02], [-4.15, 4.16, 21.77], [0.0, 6.24, 22.12], [-6.23, 4.16, 22.06], [-2.08, 6.24, 22.5], [0.0, 6.24, 24.31], [-2.07, 6.23, 24.59], [-4.15, 4.16, 24.69], [-2.07, 4.15, 24.97], [-6.24, 6.23, 6.85], [-6.24, 8.31, 7.18], [-4.16, 6.23, 6.92], [-4.16, 8.31, 7.44], [-6.24, 8.31, 9.28], [-4.16, 8.31, 9.66], [-6.24, 6.23, 9.71], [-8.31, 6.23, 10.05], [-4.16, 8.31, 11.79], [-4.16, 6.23, 12.16], [-6.23, 8.31, 12.16], [-6.23, 6.23, 12.53], [-4.16, 6.23, 14.28], [-6.23, 6.23, 14.65], [-4.16, 8.31, 14.65], [-6.23, 4.16, 15.02], [-6.23, 6.23, 16.78], [-6.23, 8.31, 17.15], [-4.16, 6.23, 17.15], [-4.16, 8.31, 17.52], [-6.23, 8.31, 19.28], [-4.16, 8.31, 19.65], [-6.23, 6.23, 19.65], [-8.31, 6.23, 20.02], [-4.16, 8.31, 21.77], [-4.15, 6.24, 22.13], [-6.23, 8.31, 22.06], [-6.23, 6.23, 22.5], [-4.15, 6.24, 24.33], [-6.23, 6.23, 24.58], [-4.16, 8.31, 24.71], [-6.23, 4.16, 24.98], [2.07, 2.08, 6.85], [2.07, 4.16, 7.18], [-8.31, 10.39, 6.92], [4.15, 4.15, 7.44], [2.08, 4.16, 9.28], [4.15, 4.16, 9.66], [-10.39, 10.39, 9.71], [-0.0, 2.08, 10.05], [4.16, 4.16, 11.79], [-8.31, 10.39, 12.16], [2.08, 4.16, 12.16], [2.08, 2.08, 12.53], [-8.31, 10.39, 14.28], [2.08, 2.08, 14.65], [4.16, 4.16, 14.65], [-10.39, 8.31, 15.02], [2.08, 2.08, 16.78], [2.08, 4.16, 17.15], [-8.31, 10.39, 17.15], [0.0, 0.0, 17.52], [2.08, 4.16, 19.28], [4.16, 4.16, 19.65], [2.08, 2.08, 19.65], [0.0, 2.08, 20.02], [-12.47, 8.31, 21.77], [-8.31, 10.39, 22.13], [2.08, 4.16, 22.06], [-10.39, 10.39, 22.5], [-8.31, 10.4, 24.33], [-10.39, 10.39, 24.59], [0.0, 0.0, 24.7], [-10.38, 8.31, 24.98], [-2.08, 2.08, 6.85], [-2.08, 4.16, 7.18], [-0.0, 2.08, 6.92], [-0.0, 4.15, 7.44], [-2.08, 4.16, 9.28], [-0.0, 4.16, 9.66], [-2.08, 2.08, 9.71], [-0.0, 6.23, 10.05], [-0.0, 4.16, 11.79], [-0.0, 2.08, 12.16], [-2.08, 4.16, 12.16], [-2.08, 2.08, 12.53], [-0.0, 2.08, 14.28], [-2.08, 2.08, 14.65], [-0.0, 4.16, 14.65], [2.08, 4.16, 15.02], [-2.08, 2.08, 16.78], [-2.08, 4.16, 17.15], [-0.0, 2.08, 17.15], [0.0, 4.16, 17.52], [-2.08, 4.16, 19.28], [-0.0, 4.16, 19.65], [-2.08, 2.08, 19.65], [0.0, 6.23, 20.02], [-0.0, 4.16, 21.77], [0.0, 2.08, 22.12], [-2.08, 4.16, 22.06], [-2.07, 2.08, 22.5], [0.0, 2.07, 24.32], [-2.08, 2.08, 24.58], [0.0, 4.15, 24.68], [2.07, 4.16, 24.98], [-2.71, 7.61, 50.75], [-0.85, 7.16, 49.1], [-2.71, 7.61, 47.45], [-0.83, 7.17, 44.18], [-2.69, 7.62, 42.52], [-0.83, 7.17, 40.87], [-2.69, 7.62, 37.61], [-0.83, 7.17, 35.95], [-2.69, 7.62, 34.3], [-0.82, 7.18, 31.08], [-2.68, 7.63, 29.44], [-0.82, 7.19, 27.79], [-5.02, 9.92, 50.75], [-7.32, 5.31, 49.1], [-5.02, 9.92, 47.45], [-7.29, 5.32, 44.18], [-5.0, 9.93, 42.52], [-7.3, 5.32, 40.87], [-5.0, 9.93, 37.61], [-7.3, 5.32, 35.95], [-5.0, 9.93, 34.3], [-7.3, 5.33, 31.08], [-4.99, 9.94, 29.42], [-7.28, 5.33, 27.79], [-5.94, 6.69, 50.75], [-4.08, 6.23, 49.1], [-5.94, 6.69, 47.45], [-4.06, 6.25, 44.18], [-5.92, 6.7, 42.52], [-4.06, 6.25, 40.87], [-5.92, 6.7, 37.61], [-4.07, 6.25, 35.95], [-5.92, 6.7, 34.3], [-4.06, 6.25, 31.09], [-5.91, 6.7, 29.43], [-4.06, 6.26, 27.78], [-11.48, 8.07, 50.75], [-9.62, 7.62, 49.1], [-11.48, 8.07, 47.45], [-9.6, 7.63, 44.18], [-11.46, 8.09, 42.52], [-9.6, 7.63, 40.87], [-11.46, 8.08, 37.61], [-9.61, 7.63, 35.95], [-11.46, 8.09, 34.3], [-9.6, 7.64, 31.07], [-11.46, 8.1, 29.44], [-9.6, 7.66, 27.8], [-8.25, 8.99, 50.75], [-6.39, 8.54, 49.1], [-8.25, 8.99, 47.45], [-6.37, 8.56, 44.18], [-8.23, 9.01, 42.52], [-6.37, 8.56, 40.87], [-8.23, 9.01, 37.61], [-6.37, 8.56, 35.95], [-8.23, 9.01, 34.3], [-6.36, 8.56, 31.07], [-8.22, 9.02, 29.43], [-6.36, 8.55, 27.8], [-1.32, 2.07, 50.75], [0.54, 1.62, 49.1], [-1.32, 2.07, 47.45], [0.56, 1.63, 44.18], [-1.3, 2.08, 42.52], [0.55, 1.63, 40.87], [-1.3, 2.08, 37.61], [0.55, 1.63, 35.95], [-1.3, 2.08, 34.3], [0.55, 1.63, 31.09], [-1.3, 2.09, 29.43], [0.56, 1.64, 27.79], [1.91, 2.99, 50.75], [-8.7, 10.85, 49.1], [1.91, 2.99, 47.45], [-8.68, 10.87, 44.18], [1.93, 3.01, 42.52], [-8.68, 10.87, 40.87], [1.93, 3.0, 37.61], [-8.68, 10.87, 35.95], [1.93, 3.01, 34.3], [-8.67, 10.87, 31.09], [1.94, 3.0, 29.44], [-8.67, 10.88, 27.79], [-3.63, 4.38, 50.75], [-1.77, 3.93, 49.1], [-3.63, 4.38, 47.45], [-1.75, 3.94, 44.18], [-3.61, 4.39, 42.52], [-1.75, 3.94, 40.87], [-3.61, 4.39, 37.61], [-1.76, 3.94, 35.95], [-3.61, 4.39, 34.3], [-1.75, 3.95, 31.07], [-3.61, 4.41, 29.43], [-1.75, 3.95, 27.8], [-0.4, 5.3, 50.75], [1.46, 4.85, 49.1], [-0.4, 5.3, 47.45], [1.48, 4.86, 44.18], [-0.38, 5.31, 42.52], [1.48, 4.86, 40.87], [-0.38, 5.31, 37.61], [1.48, 4.86, 35.95], [-0.38, 5.31, 34.3], [1.48, 4.87, 31.08], [-0.37, 5.33, 29.42], [1.5, 4.85, 27.8]], "relaxed_positions_A": [[-6.24, 10.39, 6.85], [-10.39, 8.31, 7.18], [-8.31, 6.23, 6.92], [-8.32, 8.31, 7.44], [-10.39, 8.31, 9.28], [-8.31, 8.31, 9.66], [-6.24, 10.39, 9.71], [-8.31, 10.39, 10.05], [-8.31, 8.31, 11.79], [-8.31, 6.23, 12.16], [-10.39, 8.31, 12.16], [-6.23, 10.39, 12.53], [-8.31, 6.23, 14.28], [-6.23, 10.39, 14.65], [-8.31, 8.31, 14.65], [-6.23, 8.31, 15.02], [-6.23, 10.39, 16.78], [-10.39, 8.31, 17.15], [-8.31, 6.23, 17.15], [-8.31, 8.31, 17.52], [-10.39, 8.31, 19.28], [-8.31, 8.31, 19.65], [-6.23, 10.39, 19.65], [-8.31, 10.39, 20.02], [-8.31, 8.31, 21.78], [-8.31, 6.23, 22.15], [-10.39, 8.31, 22.12], [-6.23, 10.39, 22.51], [-8.31, 6.23, 24.32], [-6.23, 10.4, 24.62], [-8.3, 8.32, 24.73], [-6.23, 8.32, 24.97], [-2.08, 6.23, 6.85], [-2.08, 8.31, 7.18], [-0.0, 6.23, 6.92], [-4.16, 4.15, 7.44], [-2.08, 8.31, 9.28], [-4.16, 4.16, 9.66], [-2.08, 6.23, 9.71], [-4.16, 6.23, 10.05], [-4.16, 4.16, 11.79], [0.0, 6.23, 12.16], [-2.08, 8.31, 12.16], [-2.08, 6.23, 12.53], [0.0, 6.23, 14.28], [-2.08, 6.23, 14.65], [-4.16, 4.16, 14.65], [-2.08, 4.16, 15.02], [-2.08, 6.23, 16.78], [-2.08, 8.31, 17.15], [0.0, 6.23, 17.15], [-4.16, 4.16, 17.52], [-2.08, 8.31, 19.28], [-4.16, 4.16, 19.65], [-2.08, 6.23, 19.65], [-4.16, 6.23, 20.02], [-4.15, 4.16, 21.77], [0.0, 6.24, 22.15], [-6.23, 4.16, 22.12], [-2.08, 6.24, 22.51], [0.0, 6.24, 24.32], [-2.07, 6.24, 24.63], [-4.15, 4.16, 24.74], [-2.07, 4.16, 24.97], [-6.24, 6.23, 6.85], [-6.24, 8.31, 7.18], [-4.16, 6.23, 6.92], [-4.16, 8.31, 7.44], [-6.24, 8.31, 9.28], [-4.16, 8.31, 9.66], [-6.24, 6.23, 9.71], [-8.31, 6.23, 10.05], [-4.16, 8.31, 11.79], [-4.16, 6.23, 12.16], [-6.23, 8.31, 12.16], [-6.23, 6.23, 12.53], [-4.16, 6.23, 14.28], [-6.23, 6.23, 14.65], [-4.16, 8.31, 14.65], [-6.23, 4.16, 15.02], [-6.23, 6.23, 16.78], [-6.23, 8.31, 17.15], [-4.16, 6.23, 17.15], [-4.16, 8.31, 17.52], [-6.23, 8.31, 19.28], [-4.16, 8.31, 19.65], [-6.23, 6.23, 19.65], [-8.31, 6.23, 20.02], [-4.15, 8.31, 21.77], [-4.15, 6.24, 22.15], [-6.23, 8.31, 22.13], [-6.23, 6.24, 22.51], [-4.15, 6.24, 24.34], [-6.23, 6.24, 24.62], [-4.15, 8.31, 24.75], [-6.23, 4.16, 24.97], [2.07, 2.08, 6.85], [2.07, 4.16, 7.18], [-8.31, 10.39, 6.92], [4.15, 4.15, 7.44], [2.08, 4.16, 9.28], [4.15, 4.16, 9.66], [-10.39, 10.39, 9.71], [-0.0, 2.08, 10.05], [4.16, 4.16, 11.79], [-8.31, 10.39, 12.16], [2.08, 4.16, 12.16], [2.08, 2.08, 12.53], [-8.31, 10.39, 14.28], [2.08, 2.08, 14.65], [4.16, 4.16, 14.65], [-10.39, 8.31, 15.02], [2.08, 2.08, 16.78], [2.08, 4.16, 17.15], [-8.31, 10.39, 17.15], [0.0, 0.0, 17.52], [2.08, 4.16, 19.28], [4.16, 4.16, 19.65], [2.08, 2.08, 19.65], [0.0, 2.08, 20.02], [-12.47, 8.31, 21.77], [-8.31, 10.39, 22.15], [2.08, 4.16, 22.13], [-10.39, 10.39, 22.51], [-8.31, 10.4, 24.34], [-10.39, 10.39, 24.63], [0.0, 0.0, 24.76], [-10.38, 8.31, 24.98], [-2.08, 2.08, 6.85], [-2.08, 4.16, 7.18], [-0.0, 2.08, 6.92], [-0.0, 4.15, 7.44], [-2.08, 4.16, 9.28], [-0.0, 4.16, 9.66], [-2.08, 2.08, 9.71], [-0.0, 6.23, 10.05], [0.0, 4.16, 11.79], [0.0, 2.08, 12.16], [-2.08, 4.16, 12.16], [-2.08, 2.08, 12.53], [0.0, 2.08, 14.28], [-2.08, 2.08, 14.65], [0.0, 4.16, 14.65], [2.08, 4.16, 15.02], [-2.08, 2.08, 16.78], [-2.08, 4.16, 17.15], [0.0, 2.08, 17.15], [0.0, 4.16, 17.52], [-2.08, 4.16, 19.28], [0.0, 4.16, 19.65], [-2.08, 2.08, 19.65], [0.0, 6.23, 20.02], [0.0, 4.16, 21.78], [0.0, 2.08, 22.15], [-2.08, 4.16, 22.12], [-2.07, 2.08, 22.51], [0.0, 2.08, 24.34], [-2.08, 2.08, 24.62], [0.0, 4.16, 24.73], [2.07, 4.17, 24.98], [-2.71, 7.6, 50.75], [-0.86, 7.15, 49.1], [-2.72, 7.6, 47.45], [-0.84, 7.16, 44.18], [-2.69, 7.62, 42.52], [-0.84, 7.16, 40.87], [-2.7, 7.62, 37.61], [-0.84, 7.16, 35.95], [-2.7, 7.62, 34.3], [-0.84, 7.16, 31.07], [-2.7, 7.61, 29.43], [-0.84, 7.17, 27.78], [-5.02, 9.91, 50.75], [-7.32, 5.3, 49.1], [-5.02, 9.91, 47.45], [-7.3, 5.32, 44.18], [-5.0, 9.93, 42.52], [-7.3, 5.32, 40.87], [-5.01, 9.92, 37.61], [-7.3, 5.32, 35.95], [-5.01, 9.93, 34.3], [-7.31, 5.31, 31.08], [-5.0, 9.92, 29.42], [-7.3, 5.31, 27.77], [-5.95, 6.68, 50.75], [-4.09, 6.23, 49.1], [-5.95, 6.68, 47.45], [-4.07, 6.24, 44.18], [-5.93, 6.69, 42.52], [-4.07, 6.24, 40.87], [-5.93, 6.69, 37.61], [-4.07, 6.24, 35.95], [-5.93, 6.69, 34.3], [-4.08, 6.24, 31.08], [-5.93, 6.68, 29.43], [-4.08, 6.24, 27.77], [-11.49, 8.06, 50.75], [-9.63, 7.61, 49.1], [-11.49, 8.06, 47.45], [-9.61, 7.63, 44.18], [-11.47, 8.08, 42.52], [-9.61, 7.63, 40.87], [-11.47, 8.08, 37.61], [-9.61, 7.63, 35.95], [-11.47, 8.08, 34.3], [-9.62, 7.63, 31.07], [-11.48, 8.08, 29.43], [-9.62, 7.64, 27.78], [-8.25, 8.99, 50.75], [-6.4, 8.54, 49.1], [-8.26, 8.99, 47.45], [-6.38, 8.55, 44.18], [-8.24, 9.0, 42.52], [-6.38, 8.55, 40.87], [-8.24, 9.0, 37.61], [-6.38, 8.55, 35.95], [-8.24, 9.0, 34.3], [-6.38, 8.55, 31.07], [-8.24, 9.01, 29.43], [-6.38, 8.54, 27.79], [-1.33, 2.06, 50.75], [0.53, 1.61, 49.1], [-1.33, 2.06, 47.45], [0.55, 1.62, 44.18], [-1.31, 2.08, 42.52], [0.55, 1.62, 40.87], [-1.31, 2.07, 37.61], [0.55, 1.62, 35.95], [-1.31, 2.08, 34.3], [0.54, 1.62, 31.08], [-1.31, 2.07, 29.43], [0.54, 1.63, 27.77], [1.9, 2.98, 50.75], [-8.71, 10.85, 49.1], [1.9, 2.98, 47.45], [-8.69, 10.86, 44.18], [1.92, 3.0, 42.52], [-8.69, 10.86, 40.87], [1.92, 3.0, 37.61], [-8.69, 10.86, 35.95], [1.92, 3.0, 34.3], [-8.69, 10.86, 31.08], [1.92, 2.98, 29.43], [-8.69, 10.85, 27.77], [-3.64, 4.37, 50.75], [-1.78, 3.92, 49.1], [-3.64, 4.37, 47.45], [-1.76, 3.93, 44.18], [-3.62, 4.38, 42.52], [-1.76, 3.93, 40.87], [-3.62, 4.38, 37.61], [-1.76, 3.93, 35.95], [-3.62, 4.38, 34.3], [-1.76, 3.93, 31.07], [-3.63, 4.39, 29.43], [-1.77, 3.93, 27.79], [-0.4, 5.29, 50.75], [1.45, 4.84, 49.1], [-0.41, 5.29, 47.45], [1.47, 4.85, 44.18], [-0.39, 5.31, 42.52], [1.47, 4.86, 40.87], [-0.39, 5.31, 37.61], [1.47, 4.85, 35.95], [-0.39, 5.31, 34.3], [1.47, 4.85, 31.07], [-0.39, 5.31, 29.42], [1.48, 4.84, 27.78]], "largest_force_eV_per_A": 0.028}, "run_times": ["structure search with the learned potential PET-MAD and D3 (268 atoms): 304 s on 16 vCPUs (AMD EPYC).", "r²SCAN+rVV10 potentials and edges of a bulk crystal in our DFT code, 2 runs (6 to 8 atoms): 4 to 5 s each on 16 vCPUs (AMD EPYC).", "HSE06 band edges of a bulk crystal in our DFT code, 2 runs (6 to 8 atoms): 4 to 9 s each on 16 vCPUs (AMD EPYC).", "r²SCAN+rVV10 relaxation of a slab in our DFT code, 4 runs (108 to 268 atoms): 83 to 5,534 s each on 16 vCPUs (AMD EPYC, Intel Xeon).", "r²SCAN+rVV10 single point of a slab in our DFT code, 3 runs (108 to 268 atoms): 44 to 565 s each on 16 vCPUs (AMD EPYC, Intel Xeon)."]}